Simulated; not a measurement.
{"formula": "Sb2O2Se", "space_group": "I4/mmm", "property": "effective masses", "method": {"name": "r²SCAN without spin–orbit coupling or phonons, as the bare bands' conductivity masses, averaged over each edge's carriers at 300 K", "program": "The DFT code and BoltzTraP2 26.3.1"}, "notes": ["A carrier's mass is the harmonic mean over directions.", "The distance to the next band is the least at one k-point, among the states within 0.1 eV of the edge.", "Spin–orbit coupling on its heavy atoms can change the masses markedly.", "Coordinates of k are in the reciprocal axes of the conventional cell."], "caution": "Some of these results are doubtful; see the notes after them.", "structure": {"cell": {"a": 3.783, "c": 11.847}, "sites": [["Sb", "4e", 0, 0, 0.3529], ["O", "4d", 0, 0.5, 0.25], ["Se", "2a", 0, 0, 0]], "relaxed_in": "r²SCAN", "starting_structure": "a guess, made by putting other elements into another crystal's structure, and relaxing or resizing it with learned potentials"}, "values": {"electron_mass_mₑ": 0.21, "electron_masses_by_direction_mₑ": {"in the ab plane": 0.17, "along c": 0.37}, "electron_density_of_states_mass_mₑ": 0.22, "effective_density_of_conduction_states_at_300_K_per_cm3": 2.5e+18, "conduction_bottom_at": "Γ", "distance_to_the_next_conduction_band_eV": 3.37, "hole_mass_mₑ": 0.56, "hole_masses_by_direction_mₑ": {"in the ab plane": 0.38, "along c": 16}, "hole_density_of_states_mass_mₑ": 2.7, "effective_density_of_valence_states_at_300_K_per_cm3": 1.1e+20, "valence_top_at": "near k = (0.53, 0, 0)", "distance_to_the_next_valence_band_eV": 0.43}, "ground_state": {"method": "r²SCAN", "program": "dft", "energy_above_hull_meV_per_atom": 160, "magnetic_order": "none"}, "notes_on_the_results": {"notes": ["The valence band comes within 0.02 eV of its top at the zone-boundary point k = (0.5, 0, 0.5) too.", "The gap of these bands, 0.29 eV, is well under HSE06's with spin–orbit coupling, 0.53, so a light band's mass is probably too light.", "The remaining notes are on the crystal's structure and ground state.", "In r²SCAN, a gap as narrow as this crystal's is often half the real one, or less."], "on_the_method": {"known_error": "These bands' gap is far from HSE06's, which our tests don't cover, and a light band's mass can then be off by a factor of two or more."}}, "run_times": {"this_property": ["r²SCAN single point with band energies, 7 runs (5 atoms, 256 k-points): from 7 s (bands at 1 k-point) to 18 s (bands at 320 k-points) on 4 vCPUs (AMD EPYC), summing to 85 s.", "BoltzTraP2, band interpolation and Boltzmann transport (5 atoms, 3 bands, 719 irreducible k-points): 45 s on 4 vCPUs (AMD EPYC).", "Together these used 8.7 vCPU-minutes."]}}